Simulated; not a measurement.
{"formula": "Y2Rh7P4", "space_group": "Pmn2_1", "property": "electric field gradients and quadrupole couplings", "method": {"name": "r²SCAN", "program": "dft", "known_error": "In our tests on 74 crystals, 83 quadrupole couplings of various elements lay typically 10% from the measured ones, and within 25% four times in five, though small ones can be far off."}, "notes": ["The gradients are for atoms at rest. Vzz is the tensor's principal value of largest size. A site's number counts its element's sites in the structure's order."], "caution": "Some of these results are doubtful; see the notes after them.", "values": {"sites": {"Y1": {"Vzz_1e21_V_per_m2": -3.26, "asymmetry": 0.58}, "Y2": {"Vzz_1e21_V_per_m2": 5.5, "asymmetry": 0.92}, "Rh1": {"Vzz_1e21_V_per_m2": -3.01, "asymmetry": 0.28}, "Rh2": {"Vzz_1e21_V_per_m2": 3.03, "asymmetry": 0.02}, "Rh3": {"Vzz_1e21_V_per_m2": 3.5, "asymmetry": 0.97}, "Rh4": {"Vzz_1e21_V_per_m2": -2.75, "asymmetry": 0.07}, "Rh5": {"Vzz_1e21_V_per_m2": -2.15, "asymmetry": 0.55}, "Rh6": {"Vzz_1e21_V_per_m2": -4.45, "asymmetry": 0.59}, "Rh7": {"Vzz_1e21_V_per_m2": -1.93, "asymmetry": 0.77}, "P1": {"Vzz_1e21_V_per_m2": -2.76, "asymmetry": 0.93, "Vzz_axis": "at 25° to its shortest bond (to Rh)"}, "P2": {"Vzz_1e21_V_per_m2": -3.93, "asymmetry": 0.79, "Vzz_axis": "towards a neighbouring Rh"}, "P3": {"Vzz_1e21_V_per_m2": 3.77, "asymmetry": 0.51, "Vzz_axis": "along a"}, "P4": {"Vzz_1e21_V_per_m2": -3.14, "asymmetry": 0.84, "Vzz_axis": "at 12° to its shortest bond (to Rh)"}}}, "structure": {"cell": {"a": 3.909, "b": 9.566, "c": 10.689}, "sites": [["Y", "2a", 0, 0.0579, 0], ["Y", "2a", 0, 0.4496, 0.2167], ["Rh", "2a", 0, 0.0557, 0.6935], ["Rh", "2a", 0, 0.0968, 0.3048], ["Rh", "2a", 0, 0.3143, 0.7955], ["Rh", "2a", 0, 0.4145, 0.5191], ["Rh", "2a", 0, 0.7003, 0.4874], ["Rh", "2a", 0, 0.7168, 0.8739], ["Rh", "2a", 0, 0.7584, 0.1226], ["P", "2a", 0, 0.1793, 0.505], ["P", "2a", 0, 0.478, 0.9423], ["P", "2a", 0, 0.8116, 0.6769], ["P", "2a", 0, 0.8497, 0.3157]], "relaxed_in": "r²SCAN", "starting_structure": "a guess, made by putting other elements into another crystal's structure, and relaxing or resizing it with learned potentials"}, "ground_state": {"method": "r²SCAN", "program": "dft", "energy_above_hull_meV_per_atom": 1, "magnetic_order": "none"}, "notes_on_the_results": {"notes": ["By Löwdin's projections, P2's p orbital along the axis of Vzz holds 1.23 electrons, and the two across it 1.18 each on average; P3's p orbital along the axis of Vzz holds 1.19 electrons, and the two across it 1.23 each on average; P4's p orbital along the axis of Vzz holds 1.20 electrons, and the two across it 1.17 each on average. These counts move charge from anions to cations, so they compare only between sites with like neighbours, and to about 0.03 electron. In our tests an imbalance of under 0.2 electron followed the gradient poorly.", "At Y1, Y2, Rh1, Rh2, Rh3, Rh4, Rh5, Rh6 and Rh7, a coarser mesh of k-points may change the gradient by up to a quarter, or by 0.04 × 10²¹ V/m² where it is small.", "Where the asymmetry is near 1, Vzz's sign and axis say little."]}, "run_times": {"this_property": ["r²SCAN single point with electric field gradients, 2 runs (26 atoms): 48 s (144 k-points) and 53 s (264 k-points) on 16 vCPUs (Intel Xeon).", "r²SCAN single point (26 atoms, 240 k-points): 42 s on 16 vCPUs (AMD EPYC).", "Together these used 38 vCPU-minutes."]}}